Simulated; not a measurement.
{"material": "Pnma SrIn₂O₄(001) on Ia-3 Sc₂O₃(100)", "family": "junctions of semiconductors and insulators", "design": {"substrate": "Sc2O3", "film": "SrIn2O4", "fit": 1}, "method": "One abrupt interface between two stoichiometric slabs in vacuum, at 0 K, with the film strained to the substrate. Indices are on the axes of each space group's standard setting. Each crystal was relaxed beforehand in r²SCAN+rVV10 in VASP. The learned potential PET-MAD ranked its faces and endings, and with D3 chose the arrangement, and but for magnetic metals and some other magnets set the film's thinning and inner displacements and each slab's far face, which DFT holds as they are. r²SCAN+rVV10 in our DFT code (PAW, 480 eV, dipole correction) relaxed up to 6 Å on each side of the interface, and the same atoms of each slab alone, for up to three pairs of endings. The values are those of the pair with the highest work of separation less the cost of its two cuts, which is the potential's less what the bare slabs gain in DFT. Band edges are those of the unstrained bulk crystals in HSE06, plus any spin–orbit shift from r²SCAN in VASP, lined up by the atoms' potentials in each slab's middle, and followed to the interface along any field there.", "check_against_measurements": {"summary": "The valence offsets were compared with published measurements on 103 pairs, whatever face was measured, and the conduction offsets on 40, many of them derived from measured gaps. They were 0.91 and 0.93 eV off (root mean square). Half of the valence offsets were within 0.38 eV, but 19 missed by over 1 eV, and the worst by 3.9 eV. Sorted afterwards, those with a face that is said to be made neutral by a partly filled plane, or with a warning of a field, did no better than predicting no change, and those with a gap of over 6 eV were about 1.2 eV off. The work and the dipole are unchecked. About a fifth of the library was added after this comparison: most of its magnets, ordered alloys and semimetals, every crystal of over 24 atoms, and those with Pr, Nd or a noble gas.", "properties": {"valence offset": {"bar": "missed, with a mean error in a change of 0.92 eV, against a bar of 0.35 and 1.76 for predicting no change", "least_change_taken_as_resolved": "0.95 eV"}, "conduction offset": {"bar": "missed, with a mean error in a change of 0.70 eV, against a bar of 0.35 and 1.42 for predicting no change", "least_change_taken_as_resolved": "0.95 eV"}}}, "warnings": ["Only those faces of Sc₂O₃ that have small cells were tried, so it may have one of lower energy.", "Only those faces of SrIn₂O₄ that have small cells were tried, so it may have one of lower energy.", "Nothing tests how far the two crystals would react in time, or whether this interface could be grown. Other faces, endings or oxygen contents can give very different values."], "caution": "Some of these results are doubtful; see the notes after them.", "substrate": {"formula": "Sc2O3", "space_group": "Ia-3", "lattice_lengths_A": [9.841, 9.841, 9.841], "face": "(100)", "cells_in_the_ending": 1, "outer_planes_before_relaxing": "O, Sc₂ at 1.2 Å, Sc₂ at 1.5 Å, O₇ at 2.3 Å (the cut goes through a plane of O₈, and leaves it partly filled, with O)", "on_the_relaxed_bare_face": "each element's outermost atom lies at a depth of 0.0 Å for O and 1.2 Å for Sc", "hse06_gap_eV": 5.69, "r2scan_rvv10_gap_without_spin_orbit_coupling_eV": 4.42, "spin_orbit_coupling_included": false, "bare_ionisation_energy_eV": 6.22, "bare_electron_affinity_eV": 0.53}, "film": {"formula": "SrIn2O4", "space_group": "Pnma", "lattice_lengths_A": [9.829, 3.275, 11.516], "face": "(001)", "cells_in_the_ending": 1, "outer_planes_before_relaxing": "O, SrO at 0.7 Å, In₂ at 1.3 Å, O at 1.6 Å", "on_the_relaxed_bare_face": "each element's outermost atom lies at a depth of 0.0 Å for O, 0.7 Å for Sr and 1.0 Å for In", "note": "The lattice lengths are the unstrained crystal's, and the bare levels the strained film's.", "hse06_gap_eV": 3.49, "r2scan_rvv10_gap_without_spin_orbit_coupling_eV": 2.58, "spin_orbit_coupling_included": true, "bare_ionisation_energy_eV": 6.79, "bare_electron_affinity_eV": 3.3}, "fit": "3 cells of SrIn₂O₄(001) on 1 of Sc₂O₃(100), with [010] along [001], in 96.9 Å² and 328 atoms; the film is strained by +0.2% and +0.1% in the plane and +0.0% along its normal", "values": {"valence_offset_eV": 0.02, "conduction_offset_eV": -2.18, "work_of_separation_J_per_m2": 1.97, "shortest_distance_across_A": 1.96, "interface_dipole_eV": 0.59, "alignment": "between types I and II, as the two valence edges are nearly level"}, "standard_errors": {}, "definitions": {"valence_offset_eV": "The film's valence edge less the substrate's.", "conduction_offset_eV": "The film's conduction edge less the substrate's.", "work_of_separation_J_per_m2": "The energy to part the interface into two relaxed slabs, with the film still strained.", "shortest_distance_across_A": "The shortest distance between an atom of the substrate and one of the film.", "interface_dipole_eV": "How far joining raises the film's levels against the substrate's, from where a common vacuum level puts them."}, "search": ["the learned potential PET-MAD, with D3's dispersion, relaxed 96 placings of 2 pairs of endings, and has a work of separation of 2.07 J/m² for this one", "Sc₂O₃ ends, before relaxing and in one cell of its face, in O, Sc₂ at 1.2 Å, Sc₂ at 1.5 Å, O₇ at 2.3 Å (the cut goes through a plane of O₈, and leaves it partly filled, with O)", "SrIn₂O₄ ends, before relaxing and in one cell of its face, in O, SrO at 0.7 Å, In₂ at 1.3 Å, O at 1.6 Å"], "other_endings": ["in the same DFT with Sc₂O₃ ending in O₂, Sc₂ at 1.2 Å, Sc₂ at 1.5 Å, O₆ at 2.3 Å (the cut goes through a plane of O₈, and leaves it partly filled, with O₂), which ranks 0.30 J/m² behind: valence offset +0.01 eV, conduction offset −2.19 eV, dipole −1.11 eV and work of separation 1.56 J/m², with a bare ionisation energy of 7.91 eV for Sc₂O₃ and O–Sc nearest across (its joined cell's furthest atom, of Sr, moved 0.49 Å)"], "bonding": "shortest distance across 1.96 Å (O–Sc, the film's atom first); contacts within 1.17 times their covalent radii and 0.7 Å of both atoms' shortest: O–Sc 6.2 per nm² at 1.96–2.54 Å, In–O 1.0 per nm² at 2.00 Å, Sr–O 6.2 per nm² at 2.43–2.59 Å", "structure": {"cell_A": [[9.841, 0.0, 0.0], [0.0, 9.841, 0.0], [0.0, 0.0, 57.6]], "symbols": "O Sc Sc Sc Sc O O O O O O O O O O O Sc Sc Sc Sc Sc Sc Sc Sc O O O O O O O O O O O O Sc Sc Sc Sc Sc Sc Sc Sc O O O O O O O O O O O O Sc Sc Sc Sc Sc Sc Sc Sc O O O O O O O O O O O O Sc Sc Sc Sc Sc Sc Sc Sc O O O O O O O O O O O O Sc Sc Sc Sc Sc Sc Sc Sc O O O O O O O O O O O O Sc Sc Sc Sc Sc Sc Sc Sc O O O O O O O O O O O O Sc Sc Sc Sc Sc Sc Sc Sc O O O O O O O O O O O Sc Sc Sc Sc O O O Sr In In O O O O In In Sr O O O O Sr In In O O O O In In Sr O O O O Sr In In O O O O In In Sr O O O O Sr In In O O O O In In Sr O O O O Sr In In O O O O In In Sr O O O O Sr In In O O O O In In Sr O O O O Sr In In O O O O In In Sr O O O O Sr In In O O O O In In Sr O O O O Sr In In O O O O In In Sr O O O O Sr In In O O O O In In Sr O O O O Sr In In O O O O In In Sr O O O O Sr In In O O O O In In Sr O O", "substrate_atoms": 160, "positions_from_the_learned_potential_A": [[8.39, 6.14, 6.84], [4.57, 7.18, 8.03], [9.37, 7.32, 8.0], [2.41, 0.12, 8.36], [7.64, 4.93, 8.22], [1.34, 8.16, 8.55], [8.88, 3.5, 8.91], [6.15, 6.56, 8.82], [3.66, 1.53, 8.84], [3.5, 5.94, 8.94], [8.45, 8.69, 9.0], [6.58, 0.97, 9.04], [6.22, 3.91, 9.3], [1.18, 1.06, 9.45], [8.75, 6.11, 9.5], [3.91, 8.7, 9.05], [7.35, 7.49, 10.3], [7.42, 2.4, 10.01], [2.57, 2.32, 10.34], [2.43, 7.29, 10.23], [5.1, 0.45, 10.05], [9.69, 4.53, 10.4], [9.76, 9.53, 10.29], [5.03, 5.15, 10.24], [8.8, 1.18, 11.21], [3.89, 3.72, 11.18], [5.93, 8.7, 11.18], [1.1, 6.07, 11.15], [3.43, 1.04, 11.55], [1.53, 8.73, 11.46], [6.45, 6.02, 11.53], [8.31, 3.84, 11.6], [3.75, 6.43, 11.6], [6.11, 1.56, 11.61], [8.65, 8.36, 11.69], [1.2, 3.4, 11.51], [2.49, 4.91, 12.33], [7.33, 0.06, 12.34], [9.48, 2.44, 12.7], [0.35, 7.39, 12.69], [5.26, 7.39, 12.68], [4.62, 2.43, 12.7], [7.37, 4.92, 13.05], [2.47, 9.83, 13.03], [6.09, 3.4, 13.75], [3.75, 8.32, 13.75], [1.17, 1.52, 13.75], [8.67, 6.44, 13.75], [6.44, 8.78, 13.85], [8.32, 1.07, 13.85], [3.4, 3.85, 13.85], [1.52, 5.99, 13.85], [1.07, 8.67, 14.2], [5.99, 6.09, 14.2], [3.85, 1.17, 14.2], [8.78, 3.75, 14.2], [2.46, 2.46, 15.14], [2.46, 7.38, 15.14], [7.38, 7.38, 15.14], [7.38, 2.46, 15.14], [0.0, 5.27, 15.14], [4.92, 9.49, 15.14], [4.92, 4.57, 15.14], [0.0, 0.35, 15.14], [3.85, 6.09, 16.08], [8.78, 8.67, 16.08], [1.07, 3.75, 16.08], [5.99, 1.17, 16.08], [8.32, 5.99, 16.43], [6.44, 3.85, 16.43], [1.52, 1.07, 16.43], [3.4, 8.78, 16.43], [8.67, 1.52, 16.54], [1.17, 6.44, 16.54], [3.75, 3.4, 16.54], [6.09, 8.32, 16.54], [7.38, 0.0, 17.25], [2.46, 4.92, 17.25], [4.57, 7.38, 17.6], [5.27, 2.46, 17.6], [0.35, 2.46, 17.6], [9.49, 7.38, 17.6], [2.46, 0.0, 17.95], [7.38, 4.92, 17.95], [1.17, 8.32, 18.67], [8.67, 3.4, 18.67], [6.09, 6.44, 18.67], [3.75, 1.52, 18.67], [1.52, 3.85, 18.77], [3.4, 5.99, 18.77], [8.32, 8.78, 18.77], [6.44, 1.07, 18.77], [5.99, 3.75, 19.12], [1.07, 1.17, 19.12], [8.78, 6.09, 19.12], [3.85, 8.67, 19.12], [7.38, 7.38, 20.06], [7.38, 2.46, 20.06], [2.46, 2.46, 20.06], [2.46, 7.38, 20.06], [4.92, 0.35, 20.06], [0.0, 4.57, 20.06], [0.0, 9.49, 20.06], [4.92, 5.27, 20.06], [8.78, 1.17, 21.0], [3.85, 3.75, 21.0], [5.99, 8.67, 21.0], [1.07, 6.09, 21.0], [3.4, 1.07, 21.35], [1.52, 8.78, 21.35], [6.44, 5.99, 21.35], [8.32, 3.85, 21.35], [3.75, 6.44, 21.46], [6.09, 1.52, 21.46], [8.67, 8.32, 21.46], [1.17, 3.4, 21.46], [2.48, 4.88, 22.15], [7.37, 0.03, 22.17], [9.47, 2.49, 22.51], [0.35, 7.4, 22.53], [5.27, 7.38, 22.52], [4.57, 2.45, 22.54], [7.37, 4.95, 22.9], [2.47, 9.82, 22.86], [6.09, 3.44, 23.54], [3.78, 8.31, 23.57], [1.16, 1.48, 23.46], [8.68, 6.48, 23.76], [6.43, 8.8, 23.74], [8.26, 1.13, 23.66], [3.41, 3.79, 23.67], [1.53, 5.97, 23.59], [1.05, 8.66, 24.0], [6.01, 6.12, 24.06], [3.88, 1.11, 24.04], [8.73, 3.8, 24.04], [2.44, 2.37, 24.95], [2.56, 7.29, 24.93], [7.31, 7.52, 24.95], [7.33, 2.58, 25.0], [0.18, 5.26, 24.88], [4.77, 9.41, 25.13], [4.9, 4.57, 25.0], [9.8, 0.38, 24.82], [3.75, 5.95, 25.79], [8.8, 8.74, 25.96], [1.13, 3.69, 25.61], [5.95, 1.12, 25.97], [6.3, 3.78, 26.28], [1.37, 1.04, 26.1], [3.28, 8.67, 26.28], [8.61, 1.66, 26.34], [1.12, 6.49, 26.23], [3.62, 3.27, 26.49], [6.18, 8.24, 26.51], [7.41, 0.04, 26.88], [2.38, 4.99, 27.01], [5.15, 2.41, 27.34], [0.36, 2.39, 27.32], [0.77, 4.25, 27.95], [4.21, 4.99, 50.76], [2.57, 7.95, 50.15], [4.21, 2.76, 50.02], [4.21, 9.12, 49.66], [2.57, 5.83, 49.78], [2.57, 0.86, 49.57], [2.57, 3.76, 48.55], [4.21, 6.27, 48.17], [4.21, 9.3, 47.56], [4.21, 4.34, 47.19], [2.57, 0.9, 47.18], [2.57, 7.48, 46.72], [4.21, 2.2, 46.54], [2.57, 4.87, 45.9], [2.57, 9.81, 45.2], [4.21, 7.15, 44.62], [2.57, 2.6, 44.45], [2.57, 5.8, 43.97], [4.21, 9.23, 43.92], [4.2, 4.32, 43.55], [4.22, 1.38, 42.94], [2.57, 8.84, 42.45], [2.58, 5.9, 41.83], [2.58, 0.98, 41.47], [4.21, 4.42, 41.41], [4.22, 7.62, 40.94], [2.57, 3.07, 40.77], [4.22, 0.4, 40.19], [4.22, 5.32, 39.44], [2.57, 7.99, 38.86], [4.22, 2.7, 38.69], [4.22, 9.34, 38.22], [2.58, 5.9, 38.16], [2.58, 0.98, 37.8], [2.56, 3.92, 37.18], [4.22, 6.3, 36.7], [4.21, 9.24, 36.08], [4.21, 4.31, 35.71], [2.57, 0.88, 35.66], [2.57, 7.52, 35.18], [4.21, 2.22, 35.01], [2.57, 4.89, 34.43], [2.59, 9.76, 33.67], [4.21, 7.14, 33.1], [2.58, 2.58, 32.82], [2.57, 5.84, 32.57], [4.2, 9.17, 32.32], [4.17, 4.53, 31.97], [4.29, 1.36, 31.5], [2.61, 8.91, 30.81], [3.17, 5.82, 28.71], [2.65, 1.04, 29.93], [4.24, 4.47, 29.84], [4.43, 7.89, 28.29], [2.62, 3.14, 29.96], [4.37, 0.72, 28.57], [0.93, 4.99, 50.76], [9.13, 7.95, 50.15], [0.93, 2.76, 50.02], [0.93, 9.12, 49.66], [9.13, 5.83, 49.78], [9.13, 0.86, 49.57], [9.13, 3.76, 48.55], [0.93, 6.27, 48.17], [0.93, 9.3, 47.56], [0.93, 4.34, 47.19], [9.13, 0.9, 47.18], [9.13, 7.48, 46.72], [0.93, 2.2, 46.54], [9.13, 4.87, 45.9], [9.13, 9.81, 45.2], [0.93, 7.15, 44.62], [9.13, 2.6, 44.45], [9.13, 5.8, 43.97], [0.93, 9.23, 43.92], [0.92, 4.32, 43.55], [0.94, 1.38, 42.94], [9.13, 8.84, 42.45], [9.14, 5.9, 41.83], [9.14, 0.98, 41.47], [0.93, 4.42, 41.41], [0.94, 7.62, 40.94], [9.13, 3.07, 40.77], [0.94, 0.4, 40.19], [0.94, 5.32, 39.44], [9.14, 7.99, 38.86], [0.94, 2.7, 38.69], [0.94, 9.34, 38.22], [9.14, 5.9, 38.16], [9.14, 0.98, 37.8], [9.12, 3.92, 37.18], [0.94, 6.3, 36.7], [0.92, 9.24, 36.08], [0.93, 4.31, 35.71], [9.13, 0.88, 35.66], [9.13, 7.52, 35.18], [0.93, 2.22, 35.01], [9.13, 4.89, 34.43], [9.15, 9.78, 33.71], [0.94, 7.14, 33.09], [9.13, 2.59, 33.01], [9.12, 5.81, 32.43], [0.98, 9.19, 32.32], [0.99, 4.47, 32.02], [0.89, 1.38, 31.53], [9.1, 8.82, 31.04], [9.03, 5.7, 30.24], [9.13, 0.91, 30.11], [0.77, 4.21, 29.94], [1.11, 8.7, 27.39], [8.95, 2.89, 29.42], [0.87, 0.86, 28.71], [7.49, 4.99, 50.76], [5.85, 7.95, 50.15], [7.49, 2.76, 50.02], [7.49, 9.12, 49.66], [5.85, 5.83, 49.78], [5.85, 0.86, 49.57], [5.85, 3.76, 48.55], [7.49, 6.27, 48.17], [7.49, 9.3, 47.56], [7.49, 4.34, 47.19], [5.85, 0.9, 47.18], [5.85, 7.48, 46.72], [7.49, 2.2, 46.54], [5.85, 4.87, 45.9], [5.85, 9.81, 45.2], [7.49, 7.15, 44.62], [5.85, 2.6, 44.45], [5.85, 5.8, 43.97], [7.49, 9.23, 43.92], [7.48, 4.32, 43.55], [7.5, 1.38, 42.94], [5.85, 8.84, 42.45], [5.86, 5.9, 41.83], [5.86, 0.98, 41.47], [7.5, 4.42, 41.41], [7.5, 7.62, 40.94], [5.85, 3.07, 40.77], [7.5, 0.4, 40.19], [7.5, 5.32, 39.44], [5.86, 7.99, 38.86], [7.5, 2.7, 38.69], [7.5, 9.34, 38.22], [5.86, 5.9, 38.16], [5.86, 0.98, 37.8], [5.84, 3.92, 37.18], [7.5, 6.3, 36.7], [7.49, 9.24, 36.08], [7.49, 4.31, 35.71], [5.85, 0.88, 35.66], [5.85, 7.52, 35.18], [7.49, 2.22, 35.01], [5.85, 4.89, 34.43], [5.82, 9.77, 33.7], [7.49, 7.12, 33.05], [5.82, 2.61, 33.01], [5.86, 5.83, 32.41], [7.48, 9.25, 32.5], [7.45, 4.3, 32.11], [7.44, 1.4, 31.5], [5.89, 8.77, 30.95], [5.98, 5.79, 30.12], [5.87, 0.92, 30.08], [7.45, 4.19, 29.99], [7.63, 7.58, 29.66], [5.78, 3.05, 29.25], [7.51, 0.11, 28.83]], "relaxed_positions_A": [[8.39, 6.14, 6.84], [4.57, 7.18, 8.03], [9.37, 7.32, 8.0], [2.41, 0.12, 8.36], [7.64, 4.93, 8.22], [1.34, 8.16, 8.55], [8.88, 3.5, 8.91], [6.15, 6.56, 8.82], [3.66, 1.53, 8.84], [3.5, 5.94, 8.94], [8.45, 8.69, 9.0], [6.58, 0.97, 9.04], [6.22, 3.91, 9.3], [1.18, 1.06, 9.45], [8.75, 6.11, 9.5], [3.91, 8.7, 9.05], [7.35, 7.49, 10.3], [7.42, 2.4, 10.01], [2.57, 2.32, 10.34], [2.43, 7.29, 10.23], [5.1, 0.45, 10.05], [9.69, 4.53, 10.4], [9.76, 9.53, 10.29], [5.03, 5.15, 10.24], [8.8, 1.18, 11.21], [3.89, 3.72, 11.18], [5.93, 8.7, 11.18], [1.1, 6.07, 11.15], [3.43, 1.04, 11.55], [1.53, 8.73, 11.46], [6.45, 6.02, 11.53], [8.31, 3.84, 11.6], [3.75, 6.43, 11.6], [6.11, 1.56, 11.61], [8.65, 8.36, 11.69], [1.2, 3.4, 11.51], [2.49, 4.91, 12.33], [7.33, 0.06, 12.34], [9.48, 2.44, 12.7], [0.35, 7.39, 12.69], [5.26, 7.39, 12.68], [4.62, 2.43, 12.7], [7.37, 4.92, 13.05], [2.47, 9.83, 13.03], [6.09, 3.4, 13.75], [3.75, 8.32, 13.75], [1.17, 1.52, 13.75], [8.67, 6.44, 13.75], [6.44, 8.78, 13.85], [8.32, 1.07, 13.85], [3.4, 3.85, 13.85], [1.52, 5.99, 13.85], [1.07, 8.67, 14.2], [5.99, 6.09, 14.2], [3.85, 1.17, 14.2], [8.78, 3.75, 14.2], [2.46, 2.46, 15.14], [2.46, 7.38, 15.14], [7.38, 7.38, 15.14], [7.38, 2.46, 15.14], [0.0, 5.27, 15.14], [4.92, 9.49, 15.14], [4.92, 4.57, 15.14], [0.0, 0.35, 15.14], [3.85, 6.09, 16.08], [8.78, 8.67, 16.08], [1.07, 3.75, 16.08], [5.99, 1.17, 16.08], [8.32, 5.99, 16.43], [6.44, 3.85, 16.43], [1.52, 1.07, 16.43], [3.4, 8.78, 16.43], [8.67, 1.52, 16.54], [1.17, 6.44, 16.54], [3.75, 3.4, 16.54], [6.09, 8.32, 16.54], [7.38, 0.0, 17.25], [2.46, 4.92, 17.25], [4.57, 7.38, 17.6], [5.27, 2.46, 17.6], [0.35, 2.46, 17.6], [9.49, 7.38, 17.6], [2.46, 0.0, 17.95], [7.38, 4.92, 17.95], [1.17, 8.32, 18.67], [8.67, 3.4, 18.67], [6.09, 6.44, 18.67], [3.75, 1.52, 18.67], [1.52, 3.85, 18.77], [3.4, 5.99, 18.77], [8.32, 8.78, 18.77], [6.44, 1.07, 18.77], [5.99, 3.75, 19.12], [1.07, 1.17, 19.12], [8.78, 6.09, 19.12], [3.85, 8.67, 19.12], [7.38, 7.38, 20.06], [7.38, 2.46, 20.06], [2.46, 2.46, 20.06], [2.46, 7.38, 20.06], [4.92, 0.35, 20.06], [0.0, 4.57, 20.06], [0.0, 9.49, 20.06], [4.92, 5.27, 20.06], [8.78, 1.17, 21.0], [3.85, 3.75, 21.0], [5.99, 8.67, 21.0], [1.07, 6.09, 21.0], [3.4, 1.07, 21.35], [1.52, 8.78, 21.35], [6.44, 5.99, 21.35], [8.32, 3.85, 21.35], [3.75, 6.44, 21.46], [6.09, 1.52, 21.46], [8.67, 8.32, 21.46], [1.17, 3.4, 21.46], [2.48, 4.89, 22.15], [7.37, 0.03, 22.16], [9.47, 2.49, 22.51], [0.35, 7.4, 22.52], [5.27, 7.37, 22.51], [4.57, 2.45, 22.54], [7.38, 4.94, 22.9], [2.47, 9.82, 22.86], [6.09, 3.44, 23.56], [3.78, 8.31, 23.57], [1.16, 1.49, 23.46], [8.68, 6.47, 23.76], [6.44, 8.8, 23.73], [8.25, 1.13, 23.66], [3.42, 3.81, 23.68], [1.54, 5.97, 23.6], [1.06, 8.67, 24.01], [6.01, 6.12, 24.07], [3.89, 1.12, 24.04], [8.73, 3.8, 24.05], [2.45, 2.38, 24.94], [2.56, 7.29, 24.93], [7.32, 7.52, 24.95], [7.33, 2.57, 25.0], [0.18, 5.26, 24.88], [4.78, 9.42, 25.1], [4.9, 4.57, 25.02], [9.81, 0.39, 24.81], [3.76, 5.96, 25.82], [8.79, 8.75, 25.94], [1.14, 3.71, 25.63], [5.96, 1.12, 25.97], [6.3, 3.77, 26.3], [1.37, 1.05, 26.1], [3.29, 8.69, 26.26], [8.62, 1.66, 26.34], [1.12, 6.5, 26.24], [3.63, 3.27, 26.49], [6.18, 8.24, 26.51], [7.42, 0.03, 26.89], [2.38, 4.98, 27.02], [5.14, 2.4, 27.35], [0.37, 2.39, 27.32], [0.75, 4.27, 27.96], [4.21, 4.98, 50.78], [2.57, 7.94, 50.16], [4.21, 2.75, 50.03], [4.21, 9.1, 49.67], [2.57, 5.82, 49.8], [2.57, 0.85, 49.58], [2.57, 3.75, 48.57], [4.21, 6.26, 48.18], [4.21, 9.29, 47.57], [4.21, 4.32, 47.2], [2.57, 0.88, 47.2], [2.57, 7.47, 46.73], [4.21, 2.19, 46.56], [2.57, 4.85, 45.92], [2.57, 9.8, 45.21], [4.21, 7.13, 44.63], [2.57, 2.58, 44.46], [2.57, 5.79, 43.99], [4.21, 9.22, 43.93], [4.2, 4.31, 43.57], [4.22, 1.37, 42.95], [2.57, 8.83, 42.47], [2.58, 5.88, 41.85], [2.58, 0.97, 41.48], [4.21, 4.41, 41.43], [4.22, 7.61, 40.95], [2.57, 3.06, 40.79], [4.22, 0.39, 40.21], [4.22, 5.31, 39.45], [2.57, 7.98, 38.87], [4.22, 2.69, 38.71], [4.22, 9.33, 38.23], [2.58, 5.89, 38.18], [2.58, 0.96, 37.81], [2.56, 3.91, 37.19], [4.22, 6.29, 36.71], [4.21, 9.23, 36.09], [4.21, 4.3, 35.73], [2.57, 0.87, 35.67], [2.57, 7.5, 35.2], [4.21, 2.21, 35.03], [2.57, 4.88, 34.45], [2.59, 9.75, 33.69], [4.21, 7.12, 33.13], [2.58, 2.57, 32.84], [2.57, 5.82, 32.59], [4.2, 9.16, 32.34], [4.17, 4.51, 31.99], [4.29, 1.35, 31.51], [2.61, 8.9, 30.86], [3.16, 5.8, 28.74], [2.65, 1.02, 29.94], [4.24, 4.45, 29.86], [4.42, 7.84, 28.23], [2.62, 3.13, 29.95], [4.37, 0.7, 28.58], [0.93, 4.98, 50.78], [9.13, 7.94, 50.16], [0.93, 2.75, 50.03], [0.93, 9.1, 49.67], [9.13, 5.82, 49.8], [9.13, 0.85, 49.58], [9.13, 3.75, 48.57], [0.93, 6.26, 48.18], [0.93, 9.29, 47.57], [0.93, 4.32, 47.2], [9.13, 0.88, 47.2], [9.13, 7.47, 46.73], [0.93, 2.19, 46.56], [9.13, 4.85, 45.92], [9.13, 9.8, 45.21], [0.93, 7.13, 44.63], [9.13, 2.58, 44.46], [9.13, 5.79, 43.99], [0.93, 9.22, 43.93], [0.92, 4.31, 43.57], [0.94, 1.37, 42.95], [9.13, 8.83, 42.47], [9.14, 5.88, 41.85], [9.14, 0.97, 41.48], [0.93, 4.41, 41.43], [0.94, 7.61, 40.95], [9.13, 3.06, 40.79], [0.94, 0.39, 40.21], [0.94, 5.31, 39.45], [9.14, 7.98, 38.87], [0.94, 2.69, 38.71], [0.94, 9.33, 38.23], [9.14, 5.89, 38.18], [9.14, 0.96, 37.81], [9.12, 3.91, 37.19], [0.94, 6.29, 36.71], [0.92, 9.23, 36.09], [0.93, 4.3, 35.73], [9.13, 0.87, 35.67], [9.13, 7.5, 35.2], [0.93, 2.21, 35.03], [9.13, 4.88, 34.45], [9.15, 9.78, 33.73], [0.94, 7.12, 33.12], [9.13, 2.58, 33.01], [9.13, 5.8, 32.45], [0.98, 9.18, 32.35], [1.0, 4.46, 32.04], [0.89, 1.37, 31.55], [9.1, 8.81, 31.06], [9.03, 5.69, 30.29], [9.13, 0.9, 30.13], [0.79, 4.21, 29.96], [1.11, 8.73, 27.35], [8.96, 2.89, 29.47], [0.88, 0.86, 28.72], [7.49, 4.98, 50.78], [5.85, 7.94, 50.16], [7.49, 2.75, 50.03], [7.49, 9.1, 49.67], [5.85, 5.82, 49.8], [5.85, 0.85, 49.58], [5.85, 3.75, 48.57], [7.49, 6.26, 48.18], [7.49, 9.29, 47.57], [7.49, 4.32, 47.2], [5.85, 0.88, 47.2], [5.85, 7.47, 46.73], [7.49, 2.19, 46.56], [5.85, 4.85, 45.92], [5.85, 9.8, 45.21], [7.49, 7.13, 44.63], [5.85, 2.58, 44.46], [5.85, 5.79, 43.99], [7.49, 9.22, 43.93], [7.48, 4.31, 43.57], [7.5, 1.37, 42.95], [5.85, 8.83, 42.47], [5.86, 5.88, 41.85], [5.86, 0.97, 41.48], [7.5, 4.41, 41.43], [7.5, 7.61, 40.95], [5.85, 3.06, 40.79], [7.5, 0.39, 40.21], [7.5, 5.31, 39.45], [5.86, 7.98, 38.87], [7.5, 2.69, 38.71], [7.5, 9.33, 38.23], [5.86, 5.89, 38.18], [5.86, 0.96, 37.81], [5.84, 3.91, 37.19], [7.5, 6.29, 36.71], [7.49, 9.23, 36.09], [7.49, 4.3, 35.73], [5.85, 0.87, 35.67], [5.85, 7.5, 35.2], [7.49, 2.21, 35.03], [5.85, 4.88, 34.45], [5.82, 9.76, 33.73], [7.49, 7.11, 33.09], [5.82, 2.6, 33.02], [5.86, 5.82, 32.43], [7.48, 9.24, 32.51], [7.44, 4.29, 32.14], [7.44, 1.38, 31.52], [5.9, 8.75, 30.98], [5.98, 5.78, 30.15], [5.87, 0.9, 30.09], [7.45, 4.17, 30.02], [7.64, 7.56, 29.66], [5.79, 3.04, 29.27], [7.52, 0.11, 28.84]], "largest_force_eV_per_A": 0.019}, "notes_on_the_results": {"warnings": ["Sc₂O₃'s bare levels, and so the dipole, are those of its partly filled plane, and may be far from a real surface's. So may the line-up, where the crystals hardly bond.", "The joined cell has rearranged, moving an atom of Sr in SrIn₂O₄ by 2.4 Å, and another search could end elsewhere.", "The crystals have begun to react or mix, and the values include that. These atoms have lost at least half of their shortest bonds to their own crystal, and are bonded to the other: 1 O of SrIn₂O₄ (from In to Sc) and 1 Sr of SrIn₂O₄ (from O to O)."]}, "run_times": ["structure search with the learned potential PET-MAD and D3 (328 atoms): 1,225 s on 16 vCPUs (Intel Xeon).", "r²SCAN+rVV10 potentials and edges of a bulk crystal in our DFT code, 2 runs (28 to 40 atoms): 10 s each on 16 vCPUs (AMD EPYC, Intel Xeon).", "HSE06 band edges of a bulk crystal in our DFT code, 2 runs (28 to 40 atoms): 8 to 41 s each on 60 vCPUs (AMD EPYC).", "r²SCAN+rVV10 relaxation of a slab in our DFT code, 5 runs (160 to 328 atoms): 160 to 1,642 s each on 16 vCPUs (Intel Xeon).", "r²SCAN+rVV10 single point of a slab in our DFT code, 5 runs (160 to 328 atoms): 87 to 520 s each on 16 vCPUs (Intel Xeon)."]}